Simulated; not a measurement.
{"series": "Competing phases: perovskite SrTiO₃ with 2 M for Sr and 2 Sc for Ti in 8 formula units, with its cations in a quasi-random order, stress-free", "what_changes": "M", "about": "These values are gathered from the members' own records, and the series may have further members that aren't given here. A pair of members is compared in the methods that have both. The methods disagree on it if two put it in opposite orders, each by more than any stated margin, and it's otherwise too close to tell if one is within that margin. Signs are counted likewise. A percentage is null where the mean size is within the margin. Agreement between methods doesn't show that they're right.", "quantities": [{"quantity": "its energy over the compounds into which it could split, in meV per formula unit", "methods_and_checks": ["DFT in VASP at 0 K, in small ordered cells, from structures that the learned potential PET-MAD proposed. Each functional has its own relaxations, but for HSE06, which is on the r²SCAN+rVV10 structures. For such cells it has no check against measurements. A doped cell is one arrangement in one shape of cell, either of which can decide the sign of a change."], "members": [{"member": "Bi", "note": "As the cell repeats, its added Bi and Sc atoms form endless rows of sites under 4 Å apart. The perovskite BiScO₃ cell ends in another form in the LDA than in r²SCAN+rVV10 and PBEsol, so their values are for different structures, in which some distances differ by about 0.6 Å or more, even at one volume.", "r²SCAN+rVV10": 84.8, "PBEsol": 79.1, "LDA": 87.9, "HSE06": 84.8}, {"member": "La", "note": "As the cell repeats, its added La and Sc atoms form endless rows of sites under 4 Å apart.", "r²SCAN+rVV10": 59.1, "PBEsol": 52.1, "LDA": 56.2, "HSE06": 58.4}], "agreement": {"margin": 1.5, "all methods": {"on_each_member's_sign": {"agree": 2, "disagree": 0}, "on_each_pair's_order": {"agree": 1, "disagree": 0}}, "PBEsol against r²SCAN+rVV10": {"on_each_member's_sign": {"agree": 2, "disagree": 0}, "on_each_pair's_order": {"agree": 1, "disagree": 0}, "mean_difference": -6.35, "mean_absolute_difference_as_percent_of_the_mean_size": 8.8, "mean_absolute_difference_in_changes_between_members_as_percent_of_their_mean_size": 5.1}, "LDA against r²SCAN+rVV10": {"on_each_member's_sign": {"agree": 2, "disagree": 0}, "on_each_pair's_order": {"agree": 1, "disagree": 0}, "mean_difference": 0.1, "mean_absolute_difference_as_percent_of_the_mean_size": 4.2, "mean_absolute_difference_in_changes_between_members_as_percent_of_their_mean_size": 23.3}, "HSE06 against r²SCAN+rVV10": {"on_each_member's_sign": {"agree": 2, "disagree": 0}, "on_each_pair's_order": {"agree": 1, "disagree": 0}, "mean_difference": -0.35, "mean_absolute_difference_as_percent_of_the_mean_size": 0.5, "mean_absolute_difference_in_changes_between_members_as_percent_of_their_mean_size": 2.7}}}]}